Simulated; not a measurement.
{"formula": "Na3TlAt4", "space_group": "Cmmm", "property": "relaxed structure and formation energy", "method": {"name": "r²SCAN+rVV10", "program": "our DFT code", "known_error": "On compounds with a large volume per atom in our tests, it missed measured formation enthalpies by 0.06 eV per atom and volumes by 1.7% on average."}, "notes": ["A learned potential took the relaxation's first steps, and DFT finished it. No distortion of lower symmetry was looked for, except any that an order of spins or orbitals brings, so the crystal may be unstable against one.", "The values with spin–orbit coupling rest on a further run, with no atom moved. All the others leave it out. In our tests on six compounds, our DFT code and VASP differed by 0.01 eV per atom on average in the coupling's effect on the formation energy.", "The hull is built from a list of measured and predicted phases of these elements, in the same method. Most of those were relaxed by a learned potential and then loosely by DFT, which in a few left the potential's cell as it was.", "A label such as Na1 counts that element's sites, in the structure's order.", "Our list of phases has no other structure of this formula, so none was compared.", "Nearly all the compounds of At from which the hull is built are copies of like elements' compounds, so a missing competing phase is likelier than usual.", "Spin–orbit coupling, left out unless a result names it, is strong in At. In our r²SCAN tests it raised four astatides' formation energies by 0.2 eV per At atom, lowered KAtF₄'s by as much, and narrowed the astatides' gaps by up to 0.9 eV.", "Astatine has no stable isotope, so this crystal is radioactive.", "The gap in r²SCAN+rVV10 is typically 20 to 30% too narrow, by our tests.", "With spin–orbit coupling a gap in r²SCAN+rVV10 is usually too narrow, so it needn't be nearer the real one than the gap without."], "values": {"formation_energy_eV_per_atom": -1.075, "energy_above_hull_meV_per_atom": 16, "band_gap_eV": 2.97, "gap_is_direct": false, "least_direct_gap_eV": 3.08, "density_g_per_cm3": 6.06, "volume_Å3_per_atom": 38.14, "magnetic_order": "none", "formation_energy_with_spin_orbit_eV_per_atom": -0.954, "band_gap_with_spin_orbit_eV": 2.43, "least_direct_gap_with_spin_orbit_eV": 2.46, "dimensions_of_bonding": 3, "is_polar": false, "nearest_neighbours_Å": {"Na–At": 3.26, "Tl–At": 3.47}, "neighbours": {"Na1": "6 At at 3.26 Å [NaAt₆ octahedron, angles 87 to 93°]", "Na2": "6 At at 3.37 Å [NaAt₆ octahedron, angles 86 to 94°]", "Tl": "6 At (2 at 3.47 and 4 at 3.48 Å) [TlAt₆ octahedron, angles 86 to 94°]", "At1": "4 Na (2 at 3.26 and 2 at 3.37 Å) and 2 Tl at 3.48 Å", "At2": "5 Na (1 at 3.26 and 4 at 3.37 Å) and 1 Tl at 3.47 Å"}, "lowest_mixture_of_other_formulas": [{"formula": "NaAt", "space_group": "Fm-3m", "share_of_atoms": 0.75, "formation_energy_eV_per_atom": -1.26, "structure_is_by_analogy": true}, {"formula": "TlAt", "space_group": "Cmcm", "share_of_atoms": 0.25, "formation_energy_eV_per_atom": -0.584, "structure_is_by_analogy": true}], "energy_above_that_mixture_meV_per_atom": 16}, "structure": {"cell": {"a": 9.578, "b": 13.475, "c": 4.729}, "sites": [["Na", "2a", 0, 0, 0], ["Na", "4f", 0.25, 0.25, 0.5], ["Tl", "2b", 0.5, 0, 0], ["At", "4h", 0.2338, 0, 0.5], ["At", "4i", 0, 0.2423, 0]], "relaxed_in": "r²SCAN+rVV10", "before_relaxation": {"source": "a guess, made by putting other elements into another crystal's structure, with its cell estimated from like compounds, by learned potentials and a fit to DFT's volumes", "space_group": "Cmmm", "cell": {"a": 9.697, "b": 13.627, "c": 4.773}, "sites": [["Na", "2a", 0, 0, 0], ["Na", "4f", 0.25, 0.25, 0.5], ["Tl", "2b", 0.5, 0, 0], ["At", "4h", 0.2322, 0, 0.5], ["At", "4i", 0, 0.2405, 0]]}}, "notes_on_the_results": {"notes": ["The formation energy is relative to bcc Na, hcp Tl and solid At₂ (a calculated form, as the solid has never been made).", "The relaxed crystal is itself among the listed phases, one built by analogy with a form of Na₃TlI₄.", "No moments survive from a start with parallel spins.", "The band gap is indirect, from a point near k = (0.6, 0, 0.08) to Γ. The least direct gap lies at the zone-boundary point k = (0.5, 0.5, 0). Here k is in the reciprocal axes of the conventional cell."]}, "run_times": {"relaxation_and_ground_state": ["The learned potential PET-MAD, first guess at the structure, which DFT may not use (8 atoms): 10 s on 4 vCPUs (AMD EPYC).", "Our DFT code, r²SCAN+rVV10 single point, 2 runs (8 atoms): 20 s (24 k-points) and 44 s (32 k-points, spin-polarised) on 4 vCPUs (Intel Xeon).", "Our DFT code, r²SCAN+rVV10 relaxation (8 atoms, 32 k-points, 24 steps): 5.0 min on 4 vCPUs (Intel Xeon).", "Our DFT code, r²SCAN+rVV10 relaxation (8 atoms, 120 k-points, 3 steps): 22 s on 16 vCPUs (Intel Xeon).", "Our DFT code, r²SCAN+rVV10 single point with band energies (8 atoms, 32 k-points, bands at 65 k-points): 11 s on 16 vCPUs (Intel Xeon).", "Our DFT code, r²SCAN+rVV10 single point with band energies (8 atoms, 32 k-points, bands at 20 k-points): 24 s on 4 vCPUs (Intel Xeon).", "Our DFT code, r²SCAN+rVV10+SOC single point with band energies, 2 runs (8 atoms, 24 k-points): 50 s (bands at 10 k-points) and 4.2 min (with a search for the band edges over many further k-points) on 16 vCPUs (Intel Xeon).", "Together these used 1.9 vCPU-hours."]}}